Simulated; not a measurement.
{"formula": "LaInPO", "space_group": "R-3m", "property": "elastic stiffness", "method": {"name": "r²SCAN, from the stresses under strains of about 1% with the atoms relaxed, at 0 K", "program": "dft", "known_error": "In our tests of r²SCAN on semiconductors and insulators without moments, the bulk modulus was typically 6% from the measured one (167 crystals), and the shear modulus 4%, mostly too high (57)."}, "notes": ["The constants are the independent ones, in Voigt's notation, with x along a and y in the plane of a and b.", "The first three moduli are a polycrystal's, as Hill's means of Reuss's and Voigt's bounds, and they give the sound speeds and the Debye temperature. The hydrostatic bulk modulus is a single crystal's, in the limit of zero pressure. The minimum conductivity is Cahill's estimate of what vibrations alone would carry in the same solid fully disordered, at high temperature, and isn't the crystal's.", "An elastically stable crystal can still have unstable vibrations.", "The remaining notes are on the crystal's structure and ground state.", "The gap in r²SCAN is typically 20 to 30% too narrow, by our tests."], "structure": {"cell": {"a": 4.064, "c": 36.991}, "sites": [["La", "6c", 0, 0, 0.2077], ["In", "6c", 0, 0, 0.0377], ["P", "6c", 0, 0, 0.4022], ["O", "6c", 0, 0, 0.1428]], "relaxed_in": "r²SCAN", "starting_structure": "a guess, made by putting other elements into another crystal's structure, and relaxing or resizing it with learned potentials"}, "values": {"bulk_modulus_GPa": 81.8, "shear_modulus_GPa": 45.2, "young_modulus_GPa": 115, "poisson_ratio": 0.27, "elastically_stable": true, "elastic_constants_GPa": {"C11": 150, "C12": 53.5, "C13": 47.3, "C33": 141, "C44": 42.3, "C14": -8.7}, "density_g_per_cm3": 5.66, "hydrostatic_bulk_modulus_GPa": 81.7, "bulk_modulus_bounds_GPa": [81.7, 81.9], "shear_modulus_bounds_GPa": [44.4, 46.0], "universal_anisotropy_index": 0.19, "bulk_over_shear_modulus": 1.81, "young_moduli_along_x_y_z_GPa": [120, 120, 119], "linear_compressibilities_along_x_y_z_per_TPa": [3.87, 3.87, 4.49], "longitudinal_sound_speed_km_per_s": 5.01, "transverse_sound_speed_km_per_s": 2.83, "mean_sound_speed_km_per_s": 3.14, "debye_temperature_K": 334, "minimum_lattice_thermal_conductivity_W_per_m_K": 0.75}, "ground_state": {"method": "r²SCAN", "program": "dft", "energy_above_hull_meV_per_atom": 0, "magnetic_order": "none"}, "run_times": {"this_property": ["r²SCAN relaxation in a fixed cell for the elastic constants, 5 runs (8 atoms, 98 k-points): from 14 s (4 steps) to 26 s (5 steps) on 4 vCPUs (AMD EPYC), summing to 1.8 min."]}}